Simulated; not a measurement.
{"material": "amorphous Ge₃₄Si₁₄Sb₉Se₄₃", "family": "chalcogenide glasses", "design": {"Ge": 34, "As": 0, "Sb": 9, "Si": 14, "Ga": 0, "chalcogens": {"Se": 100}}, "nominal_atomic_percent": {"Ge": 34, "Si": 14, "Sb": 9, "Se": 43.0}, "method": "One small cell of this glass, which a learned potential quenched from the melt. r²SCAN-D3 in the DFT code relaxed the atoms without spin, in a cell whose volume the potential had set, and HSE06 was run on the result. A gap lies between a cell's highest filled and lowest empty levels at Γ. The gap without tail states leaves about four orbitals per hundred atoms out of each band. The formation energy is from the elements' crystals, with no correction. The quench is many orders of magnitude faster than any real melt's, and the glass has no hydrogen or pores, so a deposited film may be denser or lighter. This composition may crystallise or unmix when it is really melted. In tests r²SCAN-D3 lowered the potential's resting cells by 20 to 75 meV/atom, so the potential's structures are approximate.", "check_against_measurements": "None of these values has been checked against measurements.", "atoms_in_the_cell": {"Ge": 27, "Sb": 6, "Se": 34, "Si": 11}, "shows_crystalline_order": false, "formation_energy_ev_per_atom": -0.115, "r2scan_gap_ev": 0.604, "r2scan_gap_without_tail_states_ev": 1.413, "hse06_gap_ev": 0.823, "hse06_gap_without_tail_states_ev": 1.775, "relaxation": {"converged": true, "steps": 19, "energy_change_ev": -1.904, "largest_force_left_ev_per_angstrom": 0.053}, "structure_from_the_learned_potential": {"cubic_cell_side_angstrom": 13.018, "positions_angstrom": {"Ge": [[0.772, 3.532, 0.227], [0.594, 7.317, 6.061], [12.126, 11.029, 6.973], [1.074, 0.938, 0.869], [7.543, 3.009, 2.693], [8.624, 8.565, 6.292], [3.324, 5.977, 11.153], [0.465, 10.247, 11.386], [9.902, 9.403, 4.254], [2.243, 0.624, 11.637], [11.532, 11.23, 4.579], [9.839, 8.083, 11.031], [7.316, 4.793, 7.644], [0.803, 12.335, 10.179], [1.086, 12.287, 7.724], [2.745, 8.55, 6.46], [9.151, 6.002, 3.868], [1.067, 5.923, 9.871], [6.743, 6.7, 3.276], [0.747, 8.459, 9.663], [11.036, 11.137, 0.992], [12.0, 4.014, 6.582], [11.05, 10.22, 11.71], [10.012, 12.23, 7.916], [4.756, 7.044, 6.181], [11.827, 0.558, 11.033], [1.291, 11.332, 0.614]], "Sb": [[11.859, 8.486, 7.766], [8.003, 12.95, 2.463], [4.567, 5.245, 4.145], [11.447, 0.788, 0.681], [8.748, 10.19, 1.942], [10.207, 0.582, 4.203]], "Se": [[8.448, 2.303, 12.26], [4.909, 12.897, 7.481], [9.596, 6.901, 0.188], [5.048, 1.556, 0.623], [9.228, 1.568, 7.873], [5.749, 6.63, 8.273], [6.238, 5.319, 12.496], [7.479, 8.726, 11.022], [5.842, 2.729, 10.005], [6.12, 11.973, 4.016], [7.887, 10.984, 7.484], [9.237, 5.948, 6.308], [2.734, 9.451, 8.681], [3.645, 11.058, 1.097], [9.819, 3.86, 3.032], [2.696, 6.908, 3.296], [6.826, 2.854, 5.098], [2.844, 4.025, 6.953], [6.437, 8.458, 5.023], [6.07, 12.205, 11.304], [2.399, 2.516, 10.169], [9.947, 12.081, 10.431], [11.051, 7.444, 3.495], [12.868, 5.547, 1.248], [0.027, 1.461, 7.139], [8.821, 5.107, 9.652], [2.601, 7.75, 12.698], [0.18, 3.669, 4.453], [2.833, 0.991, 4.627], [3.093, 4.352, 0.39], [11.564, 2.823, 10.196], [6.159, 8.175, 1.42], [12.905, 10.334, 2.349], [3.076, 10.448, 4.975]], "Si": [[4.226, 12.68, 12.615], [0.544, 3.706, 10.831], [3.033, 12.347, 6.256], [2.024, 6.2, 1.238], [7.45, 4.001, 11.038], [1.562, 2.471, 5.788], [0.997, 5.37, 7.501], [6.409, 1.396, 11.787], [6.739, 12.482, 6.14], [7.412, 7.27, 12.745], [8.253, 1.219, 5.867]]}}, "structure_relaxed_by_dft": {"cubic_cell_side_angstrom": 13.018, "positions_angstrom": {"Ge": [[1.173, 3.372, 0.245], [0.71, 7.253, 6.359], [12.104, 11.043, 6.887], [1.383, 0.848, 0.831], [7.327, 3.012, 2.614], [8.517, 8.317, 6.368], [3.362, 6.76, 11.87], [0.331, 10.188, 11.277], [9.484, 9.366, 4.116], [2.335, 0.59, 11.459], [11.154, 11.151, 4.557], [9.594, 8.157, 10.6], [7.352, 4.745, 7.563], [0.847, 12.293, 10.12], [1.017, 12.414, 7.697], [2.791, 8.594, 6.651], [9.013, 5.877, 3.692], [1.645, 5.931, 10.037], [6.598, 6.513, 3.296], [0.824, 8.355, 9.655], [11.03, 11.298, 0.94], [12.068, 4.02, 7.205], [10.915, 10.166, 11.675], [10.012, 12.188, 8.007], [4.775, 7.097, 6.231], [11.963, 0.655, 10.974], [1.443, 11.227, 0.477]], "Sb": [[11.864, 8.54, 7.81], [8.012, 0.143, 2.625], [4.309, 5.165, 4.344], [11.655, 0.882, 0.563], [8.621, 10.507, 1.753], [10.287, 0.697, 4.224]], "Se": [[8.585, 2.282, 12.161], [4.827, 12.653, 7.515], [9.794, 6.932, 12.778], [5.094, 1.52, 0.437], [9.337, 1.505, 7.977], [5.857, 6.667, 8.238], [6.436, 5.23, 12.4], [7.223, 8.744, 11.084], [6.01, 2.77, 9.84], [6.17, 11.978, 4.086], [7.92, 11.025, 7.59], [9.251, 5.858, 6.1], [2.866, 9.452, 8.866], [3.848, 10.775, 0.383], [9.668, 3.794, 2.771], [2.564, 6.928, 3.54], [6.895, 2.763, 5.081], [2.964, 3.926, 6.871], [6.395, 8.365, 4.922], [6.305, 12.27, 11.091], [2.509, 2.599, 10.118], [9.99, 12.218, 10.504], [10.71, 7.49, 3.182], [12.857, 4.84, 1.6], [12.966, 1.481, 7.039], [8.945, 5.145, 9.494], [1.395, 7.815, 0.169], [12.922, 3.852, 4.785], [2.654, 0.976, 4.537], [3.266, 4.703, 0.564], [11.668, 2.999, 10.349], [6.319, 7.99, 1.429], [12.671, 10.541, 2.604], [2.872, 10.417, 5.017]], "Si": [[4.38, 12.674, 12.289], [0.725, 3.805, 10.915], [2.97, 12.378, 6.187], [1.72, 6.097, 1.573], [7.63, 3.998, 10.899], [1.464, 2.552, 5.728], [1.202, 5.22, 7.729], [6.526, 1.452, 11.641], [6.775, 12.507, 6.212], [7.56, 7.198, 12.674], [8.341, 1.207, 5.939]]}}, "run_times": ["a learned potential's quench at 0.5 K/ps in LAMMPS, 4 melts to a run, 4 runs (400 atoms): 6,610 to 6,831 s each on 4 vCPUs (AMD EPYC).", "a learned potential's quench of 6 small cells in LAMMPS (80 atoms): 292 s on 4 vCPUs (AMD EPYC).", "r²SCAN-D3 relaxation, 6 runs (78 to 81 atoms): 135 to 252 s each on 16 vCPUs (AMD EPYC, Intel Xeon).", "r²SCAN-D3 single point, 6 runs (78 to 81 atoms): 8 to 34 s each on 16 vCPUs (AMD EPYC, Intel Xeon).", "HSE06 single point, 6 runs (78 to 81 atoms): 31 to 122 s each on 16 vCPUs (AMD EPYC, Intel Xeon)."]}